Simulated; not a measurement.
{"series": "Reactions with SiH4 in the gas: silylation, by its H–SiH3, at a precursor's MeCp", "what_changes": "the precursor, which may be a fragment of one or the product of its earlier exchanges, and may never have been made", "about": "These values are gathered from the members' own records, and the series may have further members that aren't given here. A pair of members is compared in the methods that have both. The methods disagree on it if two put it in opposite orders, each by more than any stated margin, and it's otherwise too close to tell if one is within that margin. Signs are counted likewise. A percentage is null where the mean size is within the margin. Agreement between methods doesn't show that they're right.", "quantities": [{"quantity": "the reaction's enthalpy at 298 K, in kJ/mol", "methods_and_checks": ["Single points in def2-TZVPD in PySCF, on ωB97X-D3(BJ) structures (or in a few cases ωB97X-V's) that the learned potential OrbMol-v2 proposed, with harmonic thermal terms. Each is one reaction of free molecules in the gas, which was listed by rule, and the pair may react faster in another way. Against measurements on small molecules, ωB97M-V missed three of our five marks. Its reaction enthalpies are off by 7 kJ/mol on average (8%) in 27 cases with no transition metal, which passed, and by 20 (24%) in 14 with one, which missed. Its 16 rates of abstraction are off threefold on average, which passed. Its 12 other rates are off twentyfold, and their changes between like cases by 106%, which missed. The worst are its only two of transition metals: Ti(NMe2)4 with NH3 is ten million times too slow, for no known reason, and Fe(CO)4 with H2, which changes spin, 20,000 times too fast. Its 20 activation energies are off by 7 kJ/mol (42%), which missed. In that order CCSD(T), which lacks that Ti case, is off by 6%, 16%, elevenfold, eightfold and 21%. Four more cases have no calculated rate. Nearly all the rates are of silanes and germanes, and none is of Mo, W, Ru, Rh or Ir, nor of an exchange between centres, a silylation, an addition to an oxo or a transfer of O."], "members": [{"member": "Ir(MeCp)(chd) + SiH4 → Ir(SiH3)(chd) + MeCpH (MeCp is methylcyclopentadienyl, C6H7) (chd is 1,3-cyclohexadiene, C6H8)", "note": "Its own record has doubts. ", "ωB97M-V": 213.1, "PW6B95-D3(BJ)": 206.0, "PBE0-D3(BJ)": 200.2, "r²SCAN-D4": 192.5}, {"member": "Ir(MeCp)(cod) + SiH4 → Ir(SiH3)(cod) + MeCpH (MeCp is methylcyclopentadienyl, C6H7) (cod is 1,5-cyclooctadiene, C8H12)", "ωB97M-V": 209.3, "PW6B95-D3(BJ)": 197.6, "PBE0-D3(BJ)": 193.0, "r²SCAN-D4": 185.6}, {"member": "Pt(MeCp)(CH3)3 + SiH4 → Pt(SiH3)(CH3)3 + MeCpH (MeCp is methylcyclopentadienyl, C6H7)", "note": "Its own record has doubts.", "ωB97M-V": 79.5, "PW6B95-D3(BJ)": 76.8, "PBE0-D3(BJ)": 70.4, "r²SCAN-D4": 73.4}, {"member": "Rh(MeCp)(chd) + SiH4 → Rh(SiH3)(chd) + MeCpH (MeCp is methylcyclopentadienyl, C6H7) (chd is 1,3-cyclohexadiene, C6H8)", "note": "Its own record has doubts.", "ωB97M-V": 194.3, "PW6B95-D3(BJ)": 193.8, "PBE0-D3(BJ)": 190.0, "r²SCAN-D4": 195.9}, {"member": "Ru(MeCp)2 + SiH4 → Ru(MeCp)(SiH3) + MeCpH (MeCp is methylcyclopentadienyl, C6H7)", "note": "Its own record has doubts.", "ωB97M-V": 298.0, "PW6B95-D3(BJ)": 297.9, "PBE0-D3(BJ)": 287.5, "r²SCAN-D4": 283.0}, {"member": "Sc(MeCp)3 + SiH4 → Sc(MeCp)2(SiH3) + MeCpH (MeCp is methylcyclopentadienyl, C6H7)", "ωB97M-V": 94.7, "PW6B95-D3(BJ)": 105.5, "PBE0-D3(BJ)": 80.1, "r²SCAN-D4": 95.0}], "agreement": {"margin": 4.0, "all methods": {"on_each_member's_sign": {"agree": 6, "disagree": 0}, "on_each_pair's_order": {"agree": 12, "disagree": 1, "too_close_to_tell": 2}}, "PW6B95-D3(BJ) against ωB97M-V": {"on_each_member's_sign": {"agree": 6, "disagree": 0}, "on_each_pair's_order": {"agree": 13, "disagree": 0, "too_close_to_tell": 2}, "mean_difference": -1.88, "mean_absolute_difference_as_percent_of_the_mean_size": 3.0, "mean_absolute_difference_in_changes_between_members_as_percent_of_their_mean_size": 9.3}, "PBE0-D3(BJ) against ωB97M-V": {"on_each_member's_sign": {"agree": 6, "disagree": 0}, "on_each_pair's_order": {"agree": 13, "disagree": 0, "too_close_to_tell": 2}, "mean_difference": -11.3, "mean_absolute_difference_as_percent_of_the_mean_size": 6.2, "mean_absolute_difference_in_changes_between_members_as_percent_of_their_mean_size": 5.4}, "r²SCAN-D4 against ωB97M-V": {"on_each_member's_sign": {"agree": 6, "disagree": 0}, "on_each_pair's_order": {"agree": 12, "disagree": 1, "too_close_to_tell": 2}, "mean_difference": -10.6, "mean_absolute_difference_as_percent_of_the_mean_size": 6.2, "mean_absolute_difference_in_changes_between_members_as_percent_of_their_mean_size": 13.5}}}, {"quantity": "the enthalpy of the fastest path's highest saddle over the free reactants at 298 K, in kJ/mol", "methods_and_checks": ["Single points in def2-TZVPD in PySCF, on ωB97X-D3(BJ) structures (or in a few cases ωB97X-V's) that the learned potential OrbMol-v2 proposed, with harmonic thermal terms. Each is one reaction of free molecules in the gas, which was listed by rule, and the pair may react faster in another way. Against measurements on small molecules, ωB97M-V missed three of our five marks. Its reaction enthalpies are off by 7 kJ/mol on average (8%) in 27 cases with no transition metal, which passed, and by 20 (24%) in 14 with one, which missed. Its 16 rates of abstraction are off threefold on average, which passed. Its 12 other rates are off twentyfold, and their changes between like cases by 106%, which missed. The worst are its only two of transition metals: Ti(NMe2)4 with NH3 is ten million times too slow, for no known reason, and Fe(CO)4 with H2, which changes spin, 20,000 times too fast. Its 20 activation energies are off by 7 kJ/mol (42%), which missed. In that order CCSD(T), which lacks that Ti case, is off by 6%, 16%, elevenfold, eightfold and 21%. Four more cases have no calculated rate. Nearly all the rates are of silanes and germanes, and none is of Mo, W, Ru, Rh or Ir, nor of an exchange between centres, a silylation, an addition to an oxo or a transfer of O."], "members": [{"member": "Ir(MeCp)(chd) + SiH4 → Ir(SiH3)(chd) + MeCpH (MeCp is methylcyclopentadienyl, C6H7) (chd is 1,3-cyclohexadiene, C6H8)", "note": "Its own record has doubts.", "ωB97M-V": 102.7, "PW6B95-D3(BJ)": 107.4, "PBE0-D3(BJ)": 87.2, "r²SCAN-D4": 84.4}, {"member": "Ir(MeCp)(cod) + SiH4 → Ir(SiH3)(cod) + MeCpH (MeCp is methylcyclopentadienyl, C6H7) (cod is 1,5-cyclooctadiene, C8H12)", "ωB97M-V": 116.7, "PW6B95-D3(BJ)": 122.4, "PBE0-D3(BJ)": 100.7, "r²SCAN-D4": 100.3}, {"member": "Pt(MeCp)(CH3)3 + SiH4 → Pt(SiH3)(CH3)3 + MeCpH (MeCp is methylcyclopentadienyl, C6H7)", "note": "Its own record has doubts.", "ωB97M-V": 144.5, "PW6B95-D3(BJ)": 136.1, "PBE0-D3(BJ)": 116.5, "r²SCAN-D4": 112.4}, {"member": "Ru(MeCp)2 + SiH4 → Ru(MeCp)(SiH3) + MeCpH (MeCp is methylcyclopentadienyl, C6H7)", "note": "Its own record has doubts.", "ωB97M-V": 153.4, "PW6B95-D3(BJ)": 156.8, "PBE0-D3(BJ)": 139.9, "r²SCAN-D4": 136.9}, {"member": "Sc(MeCp)3 + SiH4 → Sc(MeCp)2(SiH3) + MeCpH (MeCp is methylcyclopentadienyl, C6H7)", "ωB97M-V": 105.9, "PW6B95-D3(BJ)": 91.5, "PBE0-D3(BJ)": 68.2, "r²SCAN-D4": 68.8}], "agreement": {"margin": 4.0, "all methods": {"on_each_member's_sign": {"agree": 5, "disagree": 0}, "on_each_pair's_order": {"agree": 9, "disagree": 0, "too_close_to_tell": 1}}, "PW6B95-D3(BJ) against ωB97M-V": {"on_each_member's_sign": {"agree": 5, "disagree": 0}, "on_each_pair's_order": {"agree": 9, "disagree": 0, "too_close_to_tell": 1}, "mean_difference": -1.8, "mean_absolute_difference_as_percent_of_the_mean_size": 5.9, "mean_absolute_difference_in_changes_between_members_as_percent_of_their_mean_size": 38.1}, "PBE0-D3(BJ) against ωB97M-V": {"on_each_member's_sign": {"agree": 5, "disagree": 0}, "on_each_pair's_order": {"agree": 9, "disagree": 0, "too_close_to_tell": 1}, "mean_difference": -22.1, "mean_absolute_difference_as_percent_of_the_mean_size": 17.8, "mean_absolute_difference_in_changes_between_members_as_percent_of_their_mean_size": 43.5}, "r²SCAN-D4 against ωB97M-V": {"on_each_member's_sign": {"agree": 5, "disagree": 0}, "on_each_pair's_order": {"agree": 9, "disagree": 0, "too_close_to_tell": 1}, "mean_difference": -24.1, "mean_absolute_difference_as_percent_of_the_mean_size": 19.3, "mean_absolute_difference_in_changes_between_members_as_percent_of_their_mean_size": 40.7}}}]}